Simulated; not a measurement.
{"series": "Wet etching by F⁻ with NH₄⁺, with 3 further water molecules: SiH–SiH₃, with SiH₃ or OSiH₃ on the centre", "what_changes": "the number of OSiH₃ groups on the centre", "about": "These values are gathered from the members' own records, and the series may have further members that aren't given here. A pair of members is compared in the methods that have both. The methods disagree on it if two put it in opposite orders, each by more than any stated margin, and it's otherwise too close to tell if one is within that margin. Signs are counted likewise. A percentage is null where the mean size is within the margin. Agreement between methods doesn't show that they're right.", "quantities": [{"quantity": "the free-energy barrier at 25 °C, in kJ/mol, as the largest rise from the separate reactants, their complex or an intermediate", "methods_and_checks": ["Each cluster is a free molecule, whose name gives the bond that breaks after a dash, or as atoms 1 and 2 of its SMILES, and one step's rate isn't a film's etch rate. The functionals' values are def2-TZVPD single points by PySCF 2.15.1, in SMD water unless another continuum is named, on B3LYP-D4's structures, which a learned potential proposed, and with B3LYP-D4's vibrations. Any CCSD(T) is Psi4 1.11's DLPNO, with MP2's correction to the basis limit and ωB97M-V's solvation. The separate reactants are the cluster alone, and the etchant with its waters, each at 1 mol/L but for water, which is pure. Every method's barrier is along the path whose top is the lowest found by ωB97M-V, though it may start from a minimum beside that path, and every method's highest free energy is on that same path, which needn't be the lowest by the other methods. These calculations missed their check against measurements. ωB97M-V's barriers are 13 kJ/mol (17%) off on average for molecules in water, and order 49 of 53 clearly different pairs rightly, but its differences are about as far off as the measured ones are large. Against films' etch rates it's 27 kJ/mol (30%) off for Si, Ge and their compounds, and 44 (54%) too low for metals' oxides. It orders only 24 of 35 clear pairs of films rightly, and wrongly makes nitride faster than silica in dilute HF, and Ge slower than Si in H₂O₂.", "The etchant's parts start together, and the cost of bringing them together from a dilute bath is left out."], "members": [{"member": "SiH(SiH₃)₂–SiH₃", "note": "Associative. Its zero leaves out the coming together of F⁻ and NH₄⁺ from a dilute bath, whose free energy is −6 kJ/mol by ωB97M-V at 1 mol/L, from three waters round each.", "ωB97M-V": 130.6, "PBE0-D3(BJ)": 141.7, "r²SCAN-D4": 142.0, "LC-ωPBE-D3(BJ)": 153.2, "ωB97M-V in C-PCM": 124.9}, {"member": "SiH(OSiH₃)(SiH₃)–SiH₃", "note": "Associative. Its zero leaves out the coming together of F⁻ and NH₄⁺ from a dilute bath, whose free energy is −6 kJ/mol by ωB97M-V at 1 mol/L, from three waters round each.", "ωB97M-V": 85.0, "PBE0-D3(BJ)": 91.1, "r²SCAN-D4": 91.4, "LC-ωPBE-D3(BJ)": 104.4, "ωB97M-V in C-PCM": 82.4}, {"member": "SiH(OSiH₃)₂–SiH₃", "note": "Associative. Its zero leaves out the coming together of F⁻ and NH₄⁺ from a dilute bath, whose free energy is −6 kJ/mol by ωB97M-V at 1 mol/L, from three waters round each.", "ωB97M-V": 67.5, "PBE0-D3(BJ)": 71.5, "r²SCAN-D4": 70.6, "LC-ωPBE-D3(BJ)": 85.1, "ωB97M-V in C-PCM": 63.7}], "agreement": {"margin": 4.0, "all methods": {"on_each_member's_sign": {"agree": 3, "disagree": 0}, "on_each_pair's_order": {"agree": 3, "disagree": 0}}, "PBE0-D3(BJ) against ωB97M-V": {"on_each_member's_sign": {"agree": 3, "disagree": 0}, "on_each_pair's_order": {"agree": 3, "disagree": 0}, "mean_difference": 7.07, "mean_absolute_difference_as_percent_of_the_mean_size": 7.5, "mean_absolute_difference_in_changes_between_members_as_percent_of_their_mean_size": 11.3}, "r²SCAN-D4 against ωB97M-V": {"on_each_member's_sign": {"agree": 3, "disagree": 0}, "on_each_pair's_order": {"agree": 3, "disagree": 0}, "mean_difference": 6.97, "mean_absolute_difference_as_percent_of_the_mean_size": 7.4, "mean_absolute_difference_in_changes_between_members_as_percent_of_their_mean_size": 13.2}, "LC-ωPBE-D3(BJ) against ωB97M-V": {"on_each_member's_sign": {"agree": 3, "disagree": 0}, "on_each_pair's_order": {"agree": 3, "disagree": 0}, "mean_difference": 19.9, "mean_absolute_difference_as_percent_of_the_mean_size": 21.1, "mean_absolute_difference_in_changes_between_members_as_percent_of_their_mean_size": 7.9}, "ωB97M-V in C-PCM against ωB97M-V": {"on_each_member's_sign": {"agree": 3, "disagree": 0}, "on_each_pair's_order": {"agree": 3, "disagree": 0}, "mean_difference": -4.03, "mean_absolute_difference_as_percent_of_the_mean_size": 4.3, "mean_absolute_difference_in_changes_between_members_as_percent_of_their_mean_size": 4.9}}}, {"quantity": "the path's highest free energy above the separate reactants at 25 °C, in kJ/mol", "methods_and_checks": ["Each cluster is a free molecule, whose name gives the bond that breaks after a dash, or as atoms 1 and 2 of its SMILES, and one step's rate isn't a film's etch rate. The functionals' values are def2-TZVPD single points by PySCF 2.15.1, in SMD water unless another continuum is named, on B3LYP-D4's structures, which a learned potential proposed, and with B3LYP-D4's vibrations. Any CCSD(T) is Psi4 1.11's DLPNO, with MP2's correction to the basis limit and ωB97M-V's solvation. The separate reactants are the cluster alone, and the etchant with its waters, each at 1 mol/L but for water, which is pure. Every method's barrier is along the path whose top is the lowest found by ωB97M-V, though it may start from a minimum beside that path, and every method's highest free energy is on that same path, which needn't be the lowest by the other methods. These calculations missed their check against measurements. ωB97M-V's barriers are 13 kJ/mol (17%) off on average for molecules in water, and order 49 of 53 clearly different pairs rightly, but its differences are about as far off as the measured ones are large. Against films' etch rates it's 27 kJ/mol (30%) off for Si, Ge and their compounds, and 44 (54%) too low for metals' oxides. It orders only 24 of 35 clear pairs of films rightly, and wrongly makes nitride faster than silica in dilute HF, and Ge slower than Si in H₂O₂.", "The etchant's parts start together, and the cost of bringing them together from a dilute bath is left out."], "members": [{"member": "SiH(SiH₃)₂–SiH₃", "ωB97M-V": 130.6, "PBE0-D3(BJ)": 141.7, "r²SCAN-D4": 142.0, "LC-ωPBE-D3(BJ)": 153.2, "ωB97M-V in C-PCM": 124.9}, {"member": "SiH(OSiH₃)(SiH₃)–SiH₃", "ωB97M-V": 85.0, "PBE0-D3(BJ)": 91.1, "r²SCAN-D4": 91.4, "LC-ωPBE-D3(BJ)": 104.4, "ωB97M-V in C-PCM": 82.4}, {"member": "SiH(OSiH₃)₂–SiH₃", "ωB97M-V": 67.5, "PBE0-D3(BJ)": 71.5, "r²SCAN-D4": 70.6, "LC-ωPBE-D3(BJ)": 85.1, "ωB97M-V in C-PCM": 63.7}], "agreement": {"margin": 4.0, "all methods": {"on_each_member's_sign": {"agree": 3, "disagree": 0}, "on_each_pair's_order": {"agree": 3, "disagree": 0}}, "PBE0-D3(BJ) against ωB97M-V": {"on_each_member's_sign": {"agree": 3, "disagree": 0}, "on_each_pair's_order": {"agree": 3, "disagree": 0}, "mean_difference": 7.07, "mean_absolute_difference_as_percent_of_the_mean_size": 7.5, "mean_absolute_difference_in_changes_between_members_as_percent_of_their_mean_size": 11.3}, "r²SCAN-D4 against ωB97M-V": {"on_each_member's_sign": {"agree": 3, "disagree": 0}, "on_each_pair's_order": {"agree": 3, "disagree": 0}, "mean_difference": 6.97, "mean_absolute_difference_as_percent_of_the_mean_size": 7.4, "mean_absolute_difference_in_changes_between_members_as_percent_of_their_mean_size": 13.2}, "LC-ωPBE-D3(BJ) against ωB97M-V": {"on_each_member's_sign": {"agree": 3, "disagree": 0}, "on_each_pair's_order": {"agree": 3, "disagree": 0}, "mean_difference": 19.9, "mean_absolute_difference_as_percent_of_the_mean_size": 21.1, "mean_absolute_difference_in_changes_between_members_as_percent_of_their_mean_size": 7.9}, "ωB97M-V in C-PCM against ωB97M-V": {"on_each_member's_sign": {"agree": 3, "disagree": 0}, "on_each_pair's_order": {"agree": 3, "disagree": 0}, "mean_difference": -4.03, "mean_absolute_difference_as_percent_of_the_mean_size": 4.3, "mean_absolute_difference_in_changes_between_members_as_percent_of_their_mean_size": 4.9}}}]}